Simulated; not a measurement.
{"formula": "Nb12O29(SeO4)", "space_group": "C2", "property": "Bader charges", "method": {"name": "r²SCAN, with Bader's analysis of the density", "program": "our DFT code", "known_error": "In our tests on over 100 crystals, our DFT code's and VASP's mean charges of an element differed by 0.01 e in the median, and by about 0.3 e at most, in perchlorates, where our DFT code's match a calculation with all the electrons."}, "notes": ["Sites are numbered by element in the order of the structure's list, and are given only where an element's atoms differ by 0.05 e or more.", "A Bader charge is not an oxidation state: in a salt it's usually smaller, and in an alloy it also counts how the atoms share the space.", "Our own script averages the atoms' charges, and gives any maximum of the density on a bond between two like atoms of a non-metal or metalloid to those atoms.", "The remaining notes are on the crystal's structure and ground state.", "The gap in r²SCAN is typically 20 to 30% too narrow, by our tests."], "structure": {"cell": {"a": 22.306, "b": 3.826, "c": 17.747, "beta": 123.4}, "sites": [["Nb", "4c", 0.0385, 0, 0.289], ["Nb", "4c", 0.082, 0.9647, 0.6203], ["Nb", "4c", 0.129, 0.5028, 0.2267], ["Nb", "4c", 0.1298, 0.0098, 0.9548], ["Nb", "4c", 0.2039, 0.001, 0.5309], ["Nb", "4c", 0.2495, 0.5114, 0.1351], ["Se", "2a", 0, 0.2572, 0], ["O", "2b", 0, -0.0067, 0.5], ["O", "4c", 0.0237, 0.998, 0.6745], ["O", "4c", 0.0277, 0.4908, 0.0913], ["O", "4c", 0.0477, 0.0054, 0.8447], ["O", "4c", 0.0503, 0.4999, 0.2698], ["O", "4c", 0.0687, 0.0219, 0.0183], ["O", "4c", 0.0902, 0.4922, 0.6315], ["O", "4c", 0.1043, 0.9972, 0.2274], ["O", "4c", 0.1242, 0.9989, 0.4049], ["O", "4c", 0.147, 0.5159, 0.9912], ["O", "4c", 0.1483, -0.0006, 0.5761], ["O", "4c", 0.1747, 0.0022, 0.7511], ["O", "4c", 0.1786, 0.51, 0.173], ["O", "4c", 0.1951, 0.0185, 0.9201], ["O", "4c", 0.2049, 0.4948, 0.3453], ["O", "4c", 0.2223, 0.499, 0.521], ["O", "4c", 0.2245, 0.0132, 0.1023]], "relaxed_in": "r²SCAN", "starting_structure": "a guess, made by putting other elements into another crystal's structure, and relaxing or resizing it with learned potentials"}, "values": {"mean_charges_e": {"Nb": 2.91, "Se": 3.04, "O": -1.15}, "charges_of_unlike_sites_e": {"Nb1": 2.91, "Nb2": 2.96, "Nb3": 2.88, "Nb4": 2.88, "Nb5": 2.91, "Nb6": 2.9, "O1": -1.13, "O2": -1.11, "O3": -1.13, "O4": -1.1, "O5": -1.22, "O6": -1.13, "O7": -1.11, "O8": -1.23, "O9": -1.13, "O10": -1.23, "O11": -1.1, "O12": -1.08, "O13": -1.11, "O14": -1.13, "O15": -1.12, "O16": -1.22, "O17": -1.23}, "mean_basin_volumes_Å3": {"Nb": 9.3, "Se": 7.8, "O": 15.0}}, "ground_state": {"method": "r²SCAN", "program": "our DFT code", "energy_above_hull_meV_per_atom": 0, "magnetic_order": "none"}, "notes_on_the_results": {"notes": ["The basins leave out 2% of the cell, where the density is under 0.001 electrons per bohr³."]}, "run_times": {"this_property": ["Our DFT code, r²SCAN single point with Bader charges (46 atoms, 80 k-points): 67 s on 16 vCPUs (AMD EPYC)."]}}